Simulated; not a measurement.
{"formula": "Ba4HfNb9O18", "space_group": "P4/mmm", "property": "Bader charges", "method": {"name": "r²SCAN, with Bader's analysis of the density", "program": "our DFT code", "known_error": "In our tests on over 100 crystals, our DFT code's and VASP's mean charges of an element differed by 0.01 e in the median, and by about 0.3 e at most, in perchlorates, where our DFT code's match a calculation with all the electrons."}, "notes": ["Sites are numbered by element in the order of the structure's list, and are given only where an element's atoms differ by 0.05 e or more.", "A Bader charge is not an oxidation state: in a salt it's usually smaller, and in an alloy it also counts how the atoms share the space.", "Our own script averages the atoms' charges, and gives any maximum of the density on a bond between two like atoms of a non-metal or metalloid to those atoms.", "Electrons between the atoms, as in an electride, count as an atom's unless the density has a maximum there.", "The values leave out spin–orbit coupling."], "values": {"mean_charges_e": {"Ba": 1.59, "Hf": 2.66, "Nb": 1.67, "O": -1.34}, "charges_of_unlike_sites_e": {"Nb1": 2.61, "Nb2": 1.89, "Nb3": 1.79, "Nb4": 1.27, "O1": -1.34, "O2": -1.42, "O3": -1.32, "O4": -1.38, "O5": -1.31, "O6": -1.31, "O7": -1.32}, "mean_basin_volumes_Å3": {"Ba": 21.9, "Hf": 9.8, "Nb": 12.2, "O": 12.4}}, "structure": {"cell": {"a": 4.183, "c": 24.659}, "sites": [["Ba", "2g", 0, 0, 0.0839], ["Ba", "2g", 0, 0, 0.4167], ["Hf", "1c", 0.5, 0.5, 0], ["Nb", "1d", 0.5, 0.5, 0.5], ["Nb", "2h", 0.5, 0.5, 0.1696], ["Nb", "2h", 0.5, 0.5, 0.3328], ["Nb", "4i", 0, 0.5, 0.2516], ["O", "2e", 0, 0.5, 0.5], ["O", "2f", 0, 0.5, 0], ["O", "2g", 0, 0, 0.252], ["O", "2h", 0.5, 0.5, 0.0843], ["O", "2h", 0.5, 0.5, 0.4202], ["O", "4i", 0, 0.5, 0.1662], ["O", "4i", 0, 0.5, 0.3375]], "relaxed_in": "r²SCAN", "starting_structure": "a guess, made by putting other elements into another crystal's structure, and relaxing or resizing it with learned potentials"}, "ground_state": {"method": "r²SCAN", "program": "our DFT code", "energy_above_hull_meV_per_atom": 1, "magnetic_order": "none"}, "run_times": {"this_property": ["Our DFT code, r²SCAN single point with Bader charges (32 atoms, 196 k-points): 31 s on 16 vCPUs (Intel Xeon)."]}}